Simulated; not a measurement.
{"formula": "FrHBrCl", "space_group": "Pm", "property": "effective masses", "method": {"name": "r²SCAN+rVV10 without spin–orbit coupling or phonons, as the bare bands' conductivity masses, averaged over each edge's carriers at 300 K", "program": "The DFT code and BoltzTraP2 26.3.1", "known_error": "In our tests against HSE06 with spin–orbit coupling, r²SCAN's mean masses were 8% off for the electrons of 12 semiconductors and 13% off for the holes of nine, which were mostly too light."}, "notes": ["A carrier's mass is the harmonic mean over directions.", "The distance to the next band is the least at one k-point, among the states within 0.1 eV of the edge.", "Spin–orbit coupling on its heavy atoms can change the masses markedly.", "Coordinates of k are in the reciprocal axes of the conventional cell.", "The remaining notes are on the crystal's structure and ground state.", "Nearly all the compounds of Fr from which the hull is built are copies of like elements' compounds, so a missing competing phase is likelier than usual.", "The gap of a halide in r²SCAN+rVV10 is typically 25 to 35% too narrow, by our tests.", "With spin–orbit coupling a gap in r²SCAN+rVV10 is usually too narrow, so it needn't be nearer the real one than the gap without."], "caution": "Some of these results are doubtful; see the notes after them.", "values": {"electron_mass_mₑ": 0.44, "electron_masses_by_direction_mₑ": {"at 18° from the normal to the ab plane": 0.41, "along b": 0.44, "at 18° from a": 0.47}, "electron_density_of_states_mass_mₑ": 0.43, "effective_density_of_conduction_states_at_300_K_per_cm3": 7.1e+18, "conduction_bottom_at": "Γ", "distance_to_the_next_conduction_band_eV": 0.87, "hole_mass_mₑ": 2.7, "hole_masses_by_direction_mₑ": {"at 16° from [101]": 1.4, "along b": 3.9, "at 16° from [10−1]": 6.9}, "hole_density_of_states_mass_mₑ": 14, "effective_density_of_valence_states_at_300_K_per_cm3": 1.3e+21, "valence_top_at": "near k = (0.52, 0.5, −0.46)", "distance_to_the_next_valence_band_eV": 0.0}, "structure": {"cell": {"a": 5.609, "b": 4.811, "c": 5.618, "beta": 102.45}, "sites": [["Fr", "1a", 0, 0, 0], ["H", "1b", 0.2409, 0.5, 0.6788], ["Br", "1b", 0.4973, 0.5, 0.9606], ["Cl", "1b", 0.0226, 0.5, 0.496]], "relaxed_in": "r²SCAN+rVV10", "starting_structure": "a guess, made by putting other elements into another crystal's structure, with its cell estimated from like compounds, by learned potentials and a fit to DFT's volumes"}, "ground_state": {"method": "r²SCAN+rVV10", "program": "dft", "energy_above_hull_meV_per_atom": 28, "magnetic_order": "none"}, "notes_on_the_results": {"notes": ["With spin–orbit coupling the valence top is at Γ, so the holes' masses may differ from these."]}, "run_times": {"this_property": ["r²SCAN+rVV10 single point with band energies, 2 runs (4 atoms, 64 k-points): 18 s (bands at 1 k-point) and 21 s (bands at 112 k-points) on 4 vCPUs (Intel Xeon).", "r²SCAN+rVV10 single point with band energies, 4 runs (4 atoms, 64 k-points): from 12 s (bands at 265 k-points) to 21 s (bands at 320 k-points) on 16 vCPUs (Intel Xeon), summing to 58 s.", "BoltzTraP2, band interpolation and Boltzmann transport (4 atoms, 4 bands, 626 irreducible k-points): 6 s on 4 vCPUs (AMD EPYC).", "Together these used 18 vCPU-minutes."]}}